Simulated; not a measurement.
{"material": "F-43m TiNiSn(110) on Fd-3m Ca₂Ta₂O₇(110)", "family": "junctions of semiconductors and insulators", "design": {"substrate": "Ca2Ta2O7", "film": "TiNiSn", "fit": 1}, "method": "One abrupt interface between two stoichiometric slabs in vacuum, at 0 K, with the film strained to the substrate. Indices are on the axes of each space group's standard setting. Each crystal was relaxed beforehand in r²SCAN+rVV10 in VASP. The learned potential PET-MAD ranked its faces and endings, and with D3 chose the arrangement, and but for magnetic metals and some other magnets set the film's thinning and inner displacements and each slab's far face, which DFT holds as they are. r²SCAN+rVV10 in our DFT code (PAW, 480 eV, dipole correction) relaxed up to 6 Å on each side of the interface, and the same atoms of each slab alone, for up to three pairs of endings. The values are those of the pair with the highest work of separation less the cost of its two cuts, which is the potential's less what the bare slabs gain in DFT. Band edges are those of the unstrained bulk crystals in HSE06, plus any spin–orbit shift from r²SCAN in VASP, lined up by the atoms' potentials in each slab's middle, and followed to the interface along any field there.", "check_against_measurements": {"summary": "The valence offsets were compared with published measurements on 103 pairs, whatever face was measured, and the conduction offsets on 40, many of them derived from measured gaps. They were 0.91 and 0.93 eV off (root mean square). Half of the valence offsets were within 0.38 eV, but 19 missed by over 1 eV, and the worst by 3.9 eV. Sorted afterwards, those with a face that is said to be made neutral by a partly filled plane, or with a warning of a field, did no better than predicting no change, and those with a gap of over 6 eV were about 1.2 eV off. The work and the dipole are unchecked. About a fifth of the library was added after this comparison: most of its magnets, ordered alloys and semimetals, every crystal of over 24 atoms, and those with Pr, Nd or a noble gas.", "properties": {"valence offset": {"bar": "missed, with a mean error in a change of 0.92 eV, against a bar of 0.35 and 1.76 for predicting no change", "least_change_taken_as_resolved": "0.95 eV"}, "conduction offset": {"bar": "missed, with a mean error in a change of 0.70 eV, against a bar of 0.35 and 1.42 for predicting no change", "least_change_taken_as_resolved": "0.95 eV"}}}, "known_limit": "Our DFT code often warns that a k-mesh, which is shifted off Γ, lacks the crystal's symmetry. For 107 bulk crystals with that warning, the HSE06 gaps were within 0.1 eV of VASP's. Its effect on the slabs is untested.", "warnings": ["Nothing tests how far the two crystals would react in time, or whether this interface could be grown. Other faces, endings or oxygen contents can give very different values."], "caution": "Some of these results are doubtful; see the notes after them.", "substrate": {"formula": "Ca2Ta2O7", "space_group": "Fd-3m", "lattice_lengths_A": [10.412, 10.412, 10.412], "face": "(110)", "cells_in_the_ending": 1, "outer_planes_before_relaxing": "O₂, CaTa at 0.4 Å, O₂ at 0.8 Å, Ca₂Ta₂O₆ at 2.3 Å (the cut goes through a plane of O₄, and leaves it partly filled, with O₂)", "on_the_relaxed_bare_face": "each element's outermost atom lies at a depth of 0.0 Å for O, 0.5 Å for Ca and 0.5 Å for Ta", "hse06_gap_eV": 3.71, "r2scan_rvv10_gap_without_spin_orbit_coupling_eV": 2.78, "spin_orbit_coupling_included": true, "bare_ionisation_energy_eV": 6.14, "bare_electron_affinity_eV": 2.43}, "film": {"formula": "TiNiSn", "space_group": "F-43m", "lattice_lengths_A": [5.893, 5.893, 5.893], "face": "(110)", "cells_in_the_ending": 1, "outer_planes_before_relaxing": "TiNiSn, TiNiSn at 2.1 Å", "on_the_relaxed_bare_face": "each element's outermost atom lies at a depth of 0.0 Å for Sn, 0.3 Å for Ti and 0.3 Å for Ni", "note": "The lattice lengths are the unstrained crystal's, and the bare levels the strained film's.", "hse06_gap_eV": 0.6, "r2scan_rvv10_gap_without_spin_orbit_coupling_eV": 0.54, "spin_orbit_coupling_included": true, "bare_ionisation_energy_eV": 4.86, "bare_electron_affinity_eV": 4.26}, "fit": "3 cells of TiNiSn(110) on 1 of Ca₂Ta₂O₇(110), with [1-1-2] along [1-10], in 76.7 Å² and 209 atoms; the film is strained by +2.0% and +2.0% in the plane and −1.5% along its normal", "values": {"valence_offset_eV": 2.26, "conduction_offset_eV": -0.86, "work_of_separation_J_per_m2": 1.06, "shortest_distance_across_A": 1.88, "interface_dipole_eV": 0.98, "alignment": "straddling (type I), with the lower conduction edge in TiNiSn and the higher valence edge in TiNiSn"}, "standard_errors": {}, "definitions": {"valence_offset_eV": "The film's valence edge less the substrate's.", "conduction_offset_eV": "The film's conduction edge less the substrate's.", "work_of_separation_J_per_m2": "The energy to part the interface into two relaxed slabs, with the film still strained.", "shortest_distance_across_A": "The shortest distance between an atom of the substrate and one of the film.", "interface_dipole_eV": "How far joining raises the film's levels against the substrate's, from where a common vacuum level puts them."}, "search": ["the learned potential PET-MAD, with D3's dispersion, relaxed 32 placings, and has a work of separation of 1.09 J/m² for this one", "Ca₂Ta₂O₇ ends, before relaxing and in one cell of its face, in O₂, CaTa at 0.4 Å, O₂ at 0.8 Å, Ca₂Ta₂O₆ at 2.3 Å (the cut goes through a plane of O₄, and leaves it partly filled, with O₂)", "TiNiSn ends, before relaxing and in one cell of its face, in TiNiSn, TiNiSn at 2.1 Å"], "other_endings": [], "bonding": "shortest distance across 1.88 Å (Ti–O, the film's atom first); contacts within 1.17 times their covalent radii and 0.7 Å of both atoms' shortest: Ti–O 2.6 per nm² at 1.88–1.98 Å, Ni–O 1.3 per nm² at 1.99 Å, Ni–Ta 1.3 per nm² at 2.54 Å, Sn–Ca 1.3 per nm² at 2.99 Å", "structure": {"cell_A": [[7.362, 0.0, 0.0], [0.0, 10.412, 0.0], [0.0, 0.0, 56.0]], "symbols": "O O Ca Ta O O Ca Ca Ta Ta O O O O O O O O O O Ca Ca Ta Ta O O O O Ca Ca Ta Ta O O O O O O O O O O Ca Ca Ta Ta O O O O Ca Ca Ta Ta O O O O O O O O O O Ca Ca Ta Ta O O O O Ca Ca Ta Ta O O O O O O O O O O Ca Ca Ta Ta O O O O Ca Ca Ta Ta O O O O O O O O Ca Ta O O Ti Ni Sn Ti Ni Sn Ti Ni Sn Ti Ni Sn Ti Ni Sn Ti Ni Sn Ti Ni Sn Ti Ni Sn Ti Ni Sn Ti Ni Sn Ti Ni Sn Ti Ni Sn Ti Ni Sn Ti Ni Sn Ti Ni Sn Ti Ni Sn Ti Ni Sn Ti Ni Sn Ti Ni Sn Ti Ni Sn Ti Ni Sn Ti Ni Sn Ti Ni Sn Ti Ni Sn Ti Ni Sn Ti Ni Sn Ti Ni Sn Ti Ni Sn Ti Ni Sn Ti Ni Sn Ti Ni Sn Ti Ni Sn Ti Ni Sn", "substrate_atoms": 110, "positions_from_the_learned_potential_A": [[5.86, 2.85, 7.26], [1.5, 2.85, 7.25], [3.67, 3.96, 7.76], [7.36, 3.8, 7.75], [1.37, 5.4, 8.01], [6.0, 5.41, 8.01], [1.88, 1.3, 9.37], [5.48, 1.3, 9.38], [1.76, 6.42, 9.56], [5.6, 6.42, 9.56], [3.68, 2.78, 9.52], [7.36, 0.31, 9.7], [0.0, 7.27, 9.48], [3.68, 6.17, 9.17], [7.36, 3.28, 9.55], [3.68, 10.11, 9.51], [1.47, 5.22, 10.95], [2.26, 7.92, 10.72], [5.11, 7.92, 10.72], [5.89, 5.22, 10.95], [0.0, 9.18, 11.26], [3.68, 3.78, 11.48], [7.36, 3.82, 11.42], [3.68, 9.24, 11.13], [5.91, 2.67, 11.77], [5.1, 0.05, 11.79], [2.25, 0.04, 11.79], [1.45, 2.67, 11.77], [5.52, 6.51, 13.18], [1.84, 6.51, 13.18], [5.52, 1.3, 13.18], [1.84, 1.3, 13.18], [0.0, 7.81, 13.18], [3.68, 5.21, 13.18], [3.68, 2.01, 13.18], [0.0, 0.59, 13.18], [3.68, 8.4, 13.18], [0.0, 4.61, 13.18], [5.1, 0.0, 14.6], [5.94, 2.6, 14.6], [1.42, 2.6, 14.6], [2.26, 0.0, 14.6], [3.68, 3.9, 15.02], [0.0, 9.11, 15.02], [3.68, 9.11, 15.02], [0.0, 3.9, 15.02], [2.26, 7.81, 15.44], [1.42, 5.21, 15.44], [5.94, 5.21, 15.44], [5.1, 7.81, 15.44], [1.84, 1.3, 16.86], [5.52, 1.3, 16.86], [1.84, 6.51, 16.86], [5.52, 6.51, 16.86], [3.68, 2.6, 16.86], [0.0, 0.0, 16.86], [0.0, 7.21, 16.86], [3.68, 5.8, 16.86], [0.0, 3.2, 16.86], [3.68, 9.82, 16.86], [1.42, 5.21, 18.28], [2.26, 7.81, 18.28], [5.1, 7.81, 18.28], [5.94, 5.21, 18.28], [0.0, 9.11, 18.7], [3.68, 3.9, 18.7], [0.0, 3.9, 18.7], [3.68, 9.11, 18.7], [5.94, 2.6, 19.12], [5.1, 0.0, 19.12], [2.26, 0.0, 19.12], [1.42, 2.6, 19.12], [5.49, 6.62, 20.42], [1.89, 6.63, 20.46], [5.51, 1.26, 20.5], [1.85, 1.26, 20.5], [0.0, 7.85, 20.59], [3.69, 5.26, 20.51], [3.68, 2.04, 20.52], [7.36, 0.63, 20.53], [3.7, 8.46, 20.57], [7.33, 4.67, 20.57], [5.1, 0.05, 21.95], [5.9, 2.67, 21.94], [1.42, 2.64, 21.92], [2.24, 0.04, 21.97], [3.67, 3.79, 22.16], [7.35, 9.19, 22.46], [3.68, 9.28, 22.59], [7.36, 3.81, 22.29], [2.3, 7.88, 22.93], [1.51, 5.23, 22.75], [5.9, 5.22, 22.92], [5.14, 7.94, 23.06], [1.82, 1.25, 24.23], [5.43, 1.31, 24.3], [1.81, 6.44, 24.09], [5.63, 6.51, 24.19], [3.56, 2.71, 24.07], [7.29, 0.29, 24.0], [0.07, 7.27, 24.28], [3.72, 6.17, 24.58], [0.04, 3.34, 24.2], [3.64, 10.07, 24.25], [1.42, 5.26, 25.58], [6.08, 5.69, 26.0], [3.55, 4.0, 25.73], [7.34, 3.95, 26.01], [5.68, 3.0, 26.1], [1.43, 2.73, 26.54], [3.4, 9.14, 48.5], [0.99, 10.05, 48.52], [5.93, 0.53, 48.75], [7.17, 9.21, 46.63], [4.7, 10.07, 46.61], [4.74, 7.5, 46.57], [3.49, 9.21, 44.54], [1.02, 10.07, 44.55], [5.96, 0.55, 44.56], [7.17, 9.21, 42.51], [4.7, 10.07, 42.51], [4.73, 7.49, 42.51], [3.48, 9.21, 40.46], [1.02, 10.07, 40.46], [5.96, 0.54, 40.46], [7.17, 9.21, 38.41], [4.7, 10.07, 38.41], [4.73, 7.49, 38.41], [3.48, 9.21, 36.36], [1.02, 10.07, 36.36], [5.96, 0.54, 36.35], [7.17, 9.21, 34.3], [4.7, 10.07, 34.3], [4.73, 7.49, 34.3], [3.49, 9.21, 32.28], [1.03, 10.07, 32.27], [5.98, 0.53, 32.28], [7.17, 9.22, 30.19], [4.72, 10.06, 30.24], [4.76, 7.51, 30.27], [3.47, 9.17, 28.27], [1.0, 10.05, 28.29], [5.89, 0.38, 28.0], [5.85, 5.67, 48.5], [3.44, 6.57, 48.52], [1.02, 7.47, 48.75], [2.26, 5.74, 46.63], [7.15, 6.6, 46.61], [7.2, 4.03, 46.57], [5.94, 5.74, 44.54], [3.48, 6.6, 44.55], [1.05, 7.49, 44.56], [2.26, 5.74, 42.51], [7.16, 6.6, 42.51], [7.18, 4.02, 42.51], [5.94, 5.74, 40.46], [3.48, 6.6, 40.46], [1.05, 7.49, 40.46], [2.26, 5.74, 38.41], [7.16, 6.6, 38.41], [7.18, 4.02, 38.41], [5.94, 5.74, 36.36], [3.48, 6.6, 36.36], [1.05, 7.49, 36.35], [2.26, 5.74, 34.3], [7.16, 6.6, 34.3], [7.18, 4.02, 34.3], [5.96, 5.73, 32.25], [3.47, 6.6, 32.28], [1.03, 7.5, 32.27], [2.18, 5.82, 30.26], [7.16, 6.62, 30.17], [7.14, 4.04, 30.1], [5.88, 5.97, 27.99], [3.49, 6.68, 28.3], [1.08, 7.51, 28.05], [0.94, 2.2, 48.5], [5.89, 3.1, 48.52], [3.48, 4.0, 48.75], [4.72, 2.27, 46.63], [2.24, 3.13, 46.61], [2.29, 0.56, 46.57], [1.04, 2.27, 44.54], [5.93, 3.13, 44.55], [3.5, 4.02, 44.56], [4.71, 2.27, 42.51], [2.25, 3.13, 42.51], [2.27, 0.54, 42.51], [1.03, 2.27, 40.46], [5.93, 3.13, 40.46], [3.5, 4.02, 40.46], [4.71, 2.27, 38.41], [2.25, 3.13, 38.41], [2.27, 0.54, 38.41], [1.03, 2.27, 36.36], [5.93, 3.13, 36.36], [3.5, 4.02, 36.35], [4.71, 2.27, 34.3], [2.25, 3.13, 34.3], [2.27, 0.54, 34.3], [1.02, 2.29, 32.24], [5.94, 3.14, 32.23], [3.5, 4.01, 32.24], [4.78, 2.15, 30.24], [2.19, 3.1, 30.22], [2.31, 0.54, 30.25], [0.93, 2.09, 28.24], [5.97, 3.1, 28.03], [3.77, 4.22, 28.69]], "relaxed_positions_A": [[5.86, 2.85, 7.26], [1.5, 2.85, 7.25], [3.67, 3.96, 7.76], [7.36, 3.8, 7.75], [1.37, 5.4, 8.01], [6.0, 5.41, 8.01], [1.88, 1.3, 9.37], [5.48, 1.3, 9.38], [1.76, 6.42, 9.56], [5.6, 6.42, 9.56], [3.68, 2.78, 9.52], [7.36, 0.31, 9.7], [0.0, 7.27, 9.48], [3.68, 6.17, 9.17], [7.36, 3.28, 9.55], [3.68, 10.11, 9.51], [1.47, 5.22, 10.95], [2.26, 7.92, 10.72], [5.11, 7.92, 10.72], [5.89, 5.22, 10.95], [0.0, 9.18, 11.26], [3.68, 3.78, 11.48], [7.36, 3.82, 11.42], [3.68, 9.24, 11.13], [5.91, 2.67, 11.77], [5.1, 0.05, 11.79], [2.25, 0.04, 11.79], [1.45, 2.67, 11.77], [5.52, 6.51, 13.18], [1.84, 6.51, 13.18], [5.52, 1.3, 13.18], [1.84, 1.3, 13.18], [0.0, 7.81, 13.18], [3.68, 5.21, 13.18], [3.68, 2.01, 13.18], [0.0, 0.59, 13.18], [3.68, 8.4, 13.18], [0.0, 4.61, 13.18], [5.1, 0.0, 14.6], [5.94, 2.6, 14.6], [1.42, 2.6, 14.6], [2.26, 0.0, 14.6], [3.68, 3.9, 15.02], [0.0, 9.11, 15.02], [3.68, 9.11, 15.02], [0.0, 3.9, 15.02], [2.26, 7.81, 15.44], [1.42, 5.21, 15.44], [5.94, 5.21, 15.44], [5.1, 7.81, 15.44], [1.84, 1.3, 16.86], [5.52, 1.3, 16.86], [1.84, 6.51, 16.86], [5.52, 6.51, 16.86], [3.68, 2.6, 16.86], [0.0, 0.0, 16.86], [0.0, 7.21, 16.86], [3.68, 5.8, 16.86], [0.0, 3.2, 16.86], [3.68, 9.82, 16.86], [1.42, 5.21, 18.28], [2.26, 7.81, 18.28], [5.1, 7.81, 18.28], [5.94, 5.21, 18.28], [0.0, 9.11, 18.7], [3.68, 3.9, 18.7], [0.0, 3.9, 18.7], [3.68, 9.11, 18.7], [5.94, 2.6, 19.12], [5.1, 0.0, 19.12], [2.26, 0.0, 19.12], [1.42, 2.6, 19.12], [5.5, 6.61, 20.45], [1.9, 6.64, 20.51], [5.51, 1.26, 20.52], [1.84, 1.26, 20.52], [0.0, 7.85, 20.57], [3.7, 5.26, 20.5], [3.67, 2.02, 20.51], [7.36, 0.62, 20.52], [3.7, 8.45, 20.55], [7.33, 4.65, 20.55], [5.1, 0.03, 21.94], [5.9, 2.66, 21.93], [1.42, 2.64, 21.91], [2.24, 0.02, 21.95], [3.67, 3.79, 22.17], [7.35, 9.17, 22.47], [3.67, 9.26, 22.61], [7.36, 3.8, 22.32], [2.31, 7.86, 22.9], [1.5, 5.24, 22.72], [5.92, 5.23, 22.91], [5.14, 7.93, 23.05], [1.8, 1.25, 24.28], [5.42, 1.28, 24.36], [1.81, 6.42, 24.1], [5.63, 6.51, 24.19], [3.57, 2.69, 24.06], [7.29, 0.28, 23.99], [0.07, 7.26, 24.23], [3.73, 6.08, 24.49], [0.05, 3.31, 24.18], [3.62, 10.06, 24.24], [1.43, 5.23, 25.56], [6.1, 5.68, 25.98], [3.55, 3.97, 25.73], [7.34, 3.91, 26.04], [5.68, 2.99, 26.08], [1.42, 2.68, 26.52], [3.39, 9.15, 48.52], [0.98, 10.05, 48.53], [5.93, 0.53, 48.76], [7.17, 9.21, 46.65], [4.7, 10.07, 46.62], [4.74, 7.5, 46.58], [3.49, 9.21, 44.56], [1.02, 10.07, 44.56], [5.96, 0.55, 44.58], [7.16, 9.21, 42.53], [4.7, 10.07, 42.53], [4.73, 7.49, 42.53], [3.48, 9.21, 40.47], [1.02, 10.07, 40.48], [5.95, 0.55, 40.47], [7.16, 9.21, 38.42], [4.7, 10.07, 38.42], [4.73, 7.49, 38.42], [3.48, 9.21, 36.37], [1.02, 10.07, 36.37], [5.95, 0.55, 36.37], [7.16, 9.21, 34.32], [4.7, 10.07, 34.32], [4.73, 7.49, 34.32], [3.48, 9.2, 32.29], [1.03, 10.08, 32.27], [5.97, 0.53, 32.29], [7.18, 9.24, 30.18], [4.71, 10.06, 30.24], [4.77, 7.49, 30.29], [3.49, 9.15, 28.29], [1.03, 10.08, 28.3], [5.87, 0.41, 28.02], [5.85, 5.68, 48.52], [3.44, 6.58, 48.53], [1.02, 7.47, 48.76], [2.26, 5.74, 46.65], [7.15, 6.6, 46.62], [7.2, 4.03, 46.58], [5.94, 5.74, 44.56], [3.47, 6.6, 44.56], [1.05, 7.49, 44.58], [2.25, 5.74, 42.53], [7.16, 6.6, 42.53], [7.18, 4.02, 42.53], [5.94, 5.74, 40.47], [3.47, 6.6, 40.48], [1.04, 7.49, 40.47], [2.25, 5.74, 38.42], [7.16, 6.6, 38.42], [7.18, 4.02, 38.42], [5.94, 5.74, 36.37], [3.47, 6.6, 36.37], [1.04, 7.49, 36.37], [2.25, 5.74, 34.32], [7.16, 6.6, 34.32], [7.18, 4.02, 34.32], [5.95, 5.73, 32.25], [3.45, 6.61, 32.29], [1.02, 7.51, 32.28], [2.17, 5.83, 30.27], [7.17, 6.63, 30.17], [7.14, 4.06, 30.1], [5.91, 6.0, 27.93], [3.58, 6.71, 28.28], [1.13, 7.53, 28.1], [0.94, 2.21, 48.52], [5.89, 3.11, 48.53], [3.47, 4.0, 48.76], [4.71, 2.27, 46.65], [2.24, 3.13, 46.62], [2.29, 0.56, 46.58], [1.03, 2.27, 44.56], [5.93, 3.13, 44.56], [3.5, 4.02, 44.58], [4.71, 2.27, 42.53], [2.25, 3.13, 42.53], [2.27, 0.55, 42.53], [1.03, 2.27, 40.47], [5.93, 3.13, 40.48], [3.5, 4.02, 40.47], [4.71, 2.27, 38.42], [2.25, 3.13, 38.42], [2.27, 0.55, 38.42], [1.03, 2.27, 36.37], [5.93, 3.13, 36.37], [3.5, 4.02, 36.37], [4.71, 2.27, 34.32], [2.25, 3.13, 34.32], [2.27, 0.55, 34.32], [1.0, 2.28, 32.24], [5.95, 3.13, 32.23], [3.5, 4.01, 32.25], [4.79, 2.16, 30.22], [2.19, 3.11, 30.21], [2.33, 0.55, 30.27], [0.97, 2.1, 28.25], [5.99, 3.1, 28.04], [3.79, 4.25, 28.69]], "largest_force_eV_per_A": 0.019}, "notes_on_the_results": {"warnings": ["Ca₂Ta₂O₇'s bare levels, and so the dipole, are those of its partly filled plane, and may be far from a real surface's. So may the line-up, where the crystals hardly bond.", "Alone, the slab of TiNiSn has states deep in its gap, as a face that isn't fully reconstructed does. Its bare levels, the dipole and the work may therefore be far from a real surface's, and so may the line-up where the crystals hardly bond."]}, "run_times": ["structure search with the learned potential PET-MAD and D3 (209 atoms): 414 s on 16 vCPUs (Intel Xeon).", "r²SCAN+rVV10 potentials and edges of a bulk crystal in our DFT code, 2 runs (3 to 22 atoms): 7 to 8 s each on 16 vCPUs (AMD EPYC).", "HSE06 band edges of a bulk crystal in our DFT code (22 atoms): 15 s on 60 vCPUs (Intel Xeon).", "HSE06 band edges of a bulk crystal in our DFT code (3 atoms): 9 s on 16 vCPUs (Intel Xeon).", "r²SCAN+rVV10 relaxation of a slab in our DFT code, 3 runs (99 to 209 atoms): 130 to 1,126 s each on 16 vCPUs (Intel Xeon).", "r²SCAN+rVV10 single point of a slab in our DFT code, 3 runs (99 to 209 atoms): 75 to 530 s each on 16 vCPUs (Intel Xeon)."]}